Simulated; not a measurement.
{"film": "amorphous In–Zn oxide (In:Zn = 1:3)", "defect": "an oxygen vacancy", "series": "Oxygen vacancies in amorphous In–Zn oxide (In:Zn = 1:3), from site to site", "method": "Plane-wave PAW DFT in our DFT code, at the one k-point (¼, ¼, ¼) and at the film's own fixed lattice. r²SCAN found the structures, with the middle of a smooth cutoff at 330 eV in the searches and then at 540 eV. HSE06, DD-PBE0 and HISS are single points at those structures, at 510 eV. DD-PBE0 has 1/ε∞ = 0.252 of exact exchange, by the film's calculated ε∞, and HISS is a double range-separated hybrid. An even number of electrons was relaxed without spin, and then tested for a lower magnetic state in r²SCAN, but in the hybrids only at saddles with a narrow gap. \"HSE06, relaxed\" is no single point, but has each structure converged again in HSE06. At each charge DFT relaxed starting structures about the site, and for a full shell that stayed there a learned potential proposed more. The lowest form at the site was taken, which needn't be the lowest in the cell. Where hops were searched, it then settled, step by step, into any lower minimum that it reaches with its electrons kept, either over less than 0.2 eV or, if that minimum is no hop away, by a way no higher than its lowest hop. Values are for the settled form unless they say otherwise. A vacancy lies at that O site of the perfect film which is left over when all O are matched to those by the least movement, so it can move while trapped electrons stay on some of the same metals. An ionised one often settles at another site, and its main level then includes that move. Annealing, which wasn't done, would let an ionised one find lower sites and the glass close up further about it, and so raise its levels. A hop moves an O or H by over 1.5 Å to another site, or changes what an H is bonded to. It keeps any trapped electrons at every minimum and saddle on its way, and in r²SCAN has a barrier back of at least 0.15 eV. Its barrier is r²SCAN's highest saddle over the start, with no zero-point energy or correction for images. Where it has several, those within 0.1 eV of that one were tested too, and some lower ones, as where its prefactor is large. Its rate adds the waiting time over any of them that lengthens the wait by a quarter or more in some method. An untested one may still be the slowest. A rate is along that one way, and counts no time in any minimum but the start. A hop's end may fall further. A single hop may be undone, so these aren't the activation energies of diffusion. Climbing-image nudged elastic bands (NEBs) ran towards the likeliest neighbouring minima. A saddle was sought at each hump, and any that converged was relaxed down both sides, until saddles, or NEBs with no hump, joined the two ends, or a few rounds had run. The lowest hops found are given, with each sort of end in turn. Rates are from harmonic transition-state theory with quantum modes and no thermal expansion, times Skodje and Truhlar's tunnelling factor for a parabolic barrier. A prefactor is one saddle's rate divided by exp(−barrier/kT), so it includes the zero-point energy, which the barrier leaves out. Every method's rate has r²SCAN's prefactor, in which any other mode within 15 cm⁻¹ of zero counts as 15. The modes are the whole cell's, at the lower cutoff. Structures and charges are r²SCAN's. In, Ga and Zn count as bonded to O within 2.65, 2.35 and 2.5 Å, and to H within 2.45, 2.2 and 2.25. A bond to O is broken or made if it passes that by 0.15 Å on both sides. Coordinates are in Å from the O, the vacant site, the H or the middle of two H.", "film's_making": "The film is modelled by 7 cubic, periodic and stoichiometric cells of 153 atoms, with no surface and no hydrogen of their own. A learned potential cooled each from a melt, at 30 K/ps from 1,900 to 700 K, at no pressure. Most compositions were cooled more slowly, but those like this one then tend to crystallise. 3 more of this film's cells were dropped for beginning to crystallise. r²SCAN relaxed the cells to zero pressure, though a cube keeps a shear stress of about 1 GPa, and aged them: it put a vacancy (neutral, and +2) or a proton at each O, or a hydride beside each metal atom, relaxed, undid that and relaxed again, and kept any form that was over 0.04 eV lower with no O–O or metal–metal bond. A wider search can still find lower ones. A sputtered or ALD film isn't made so, and its structure may differ.", "known_errors": "At 34 sites r²SCAN's search was repeated with twice the effort and another seed. Of their 50 lowest barriers, 37 stayed within 0.05 eV. The rest moved by a median of 24%, and three several-fold, mostly as the defect began in another form. At the full cutoff and with opposite finite differences, 12 hops' r²SCAN prefactors moved by 0.08 of a decade (root mean square; 20%), but the harmonic approximation itself wasn't tested. Converged again in cells eight times as large, in r²SCAN at the lower cutoff, 61 barriers moved by 0.10 eV (root mean square; 12% of their mean), and most where the defect rearranges the film widely. Nine more had saddles whose filled level lay over r²SCAN's conduction edge or within 0.3 eV of it, and at least four of those ionised. Even with their electrons kept at the defect, the nine fell by 25% on average (17% in HSE06 at those structures), and two by over 75%. At the same structures, 31 r²SCAN barriers differed in VASP by 0.05 eV (root mean square; 6%). Against the RPA at the same structures, 36 barriers of defects with H were on average 12% lower in r²SCAN, and 7 to 8% in HSE06 and DD-PBE0, while HISS's scattered by 12%. For 24 of bare vacancies, the root mean square difference was 5% in HSE06 and DD-PBE0, 10% in r²SCAN and 14% in HISS. ", "lab_check": "We found no measured barrier or rate that is known to be this defect's, so these values are unchecked. Models of films' anneals and transistors' drift that were built on like calculations have missed their tests against measurements.", "cell": {"atoms": "In18 Zn54 O81", "side_Å": 12.39, "film's_density_g/cm³": 6.03}, "site": "cell 3, site 102 (In2Zn2), an O that was chosen at random, apart from its cell's others", "charges": [{"charge": "+2", "start": {"vacant_O_site_in_the_perfect_film,_which_isn't_the_chosen_one": {"its_metals_(and_how_many_O_each_has)": "In at 2.18 Å (5 O), In at 2.23 Å (6 O), In at 2.24 Å (6 O), In at 2.25 Å (5 O)", "Bader_charge_e": -1.31, "electron's_potential_energy_over_the_mean_at_O_eV": -0.09}}, "search": "20 relaxations at neighbouring places, 46 NEBs and 48 saddles", "hops": [{"hop": "the vacancy moves", "saddles_on_the_way": 2, "film's_change": {"furthest_move": "O by 2.69 Å", "move_over_0.5_Å": "4 O", "bonds_broken": "5 Zn–O", "bonds_made": "3 In–O and 3 Zn–O"}, "saddle": {"its_unstable_mode_moves_most": "O", "moving_O's_metals": "Zn at 1.96 Å (4 O), In at 2.06 Å (5 O), Zn at 2.22 Å (5 O), Zn at 2.39 Å (5 O)", "atoms_within_3.5_Å_of_the_moving_O_xyz": "O 0.00 0.00 0.00; Zn -1.33 -0.92 -1.11; In 1.20 1.66 -0.20; Zn 1.20 -0.52 1.79; Zn 1.75 -1.02 -1.26; Zn -2.49 0.38 1.01; O 0.01 -1.30 -2.47; O 1.05 1.53 2.09; O 2.68 -0.94 0.54; O -2.85 -1.23 -0.06; O 0.74 1.95 -2.32; O 0.36 -2.14 2.32; Zn -0.41 0.67 -3.12; O -2.25 0.37 -2.49", "imaginary_wavenumber_cm⁻¹": 122}, "end": {"metals_about_the_emptied_site": "InZn3"}, "end_over_the_start_eV": {"r²SCAN": -0.88, "HSE06": -0.71, "DD-PBE0": -0.71, "HISS": -0.56, "HSE06, relaxed": -0.75}, "barrier_eV": {"r²SCAN": 0.31, "HSE06": 0.39, "DD-PBE0": 0.39, "HISS": 0.49, "HSE06, relaxed": 0.39}, "barrier's_range_across_methods": {"eV": 0.18, "percent_of_their_mean": 46}, "zero-point_change_eV": -0.03, "other_saddles_that_slow_it": [{"over_r²SCAN's_highest_eV": {"r²SCAN": -0.05, "HSE06": -0.08, "DD-PBE0": -0.08, "HISS": -0.14}, "imaginary_wavenumber_cm⁻¹": 43, "zero-point_change_eV": -0.01, "prefactor_THz": {"100 °C": 4.3, "250 °C": 4.4, "400 °C": 4.4}}], "rates": {"100 °C": {"prefactor_THz": 9.1, "log10_of_the_rate_per_second": {"r²SCAN": 8.6, "HSE06": 7.7, "DD-PBE0": 7.7, "HISS": 6.3, "HSE06, relaxed": 7.6}, "range_in_decades": 2.3}, "250 °C": {"prefactor_THz": 8.2, "log10_of_the_rate_per_second": {"r²SCAN": 9.7, "HSE06": 9.1, "DD-PBE0": 9.1, "HISS": 8.2, "HSE06, relaxed": 9.0}, "range_in_decades": 1.5}, "400 °C": {"prefactor_THz": 7.8, "log10_of_the_rate_per_second": {"r²SCAN": 10.3, "HSE06": 9.8, "DD-PBE0": 9.8, "HISS": 9.2, "HSE06, relaxed": 9.8}, "range_in_decades": 1.2}}, "notes": ["Its rates count the other saddle given too, while the barrier and the prefactor beside them are those of r²SCAN's highest alone. A height over it is from single points at both saddles, as the search left them, with spin tested only at a narrow gap. Relaxed HSE06 takes HSE06's."]}, {"hop": "the vacancy moves", "saddles_on_the_way": 2, "film's_change": {"furthest_move": "O by 2.06 Å", "move_over_0.5_Å": "6 O and 4 Zn", "bonds_broken": "10 Zn–O", "bonds_made": "5 In–O and 9 Zn–O"}, "saddle": {"its_unstable_mode_moves_most": "O", "moving_O's_metals": "Zn at 1.94 Å (4 O), In at 2.13 Å (5 O), In at 2.18 Å (6 O)", "atoms_within_3.5_Å_of_the_moving_O_xyz": "O 0.00 0.00 0.00; Zn 1.72 0.56 0.69; In 0.40 -0.94 -1.87; In -1.83 0.04 1.18; Zn 0.15 -2.50 1.51; O 2.56 -0.78 -1.29; O -1.69 -2.12 1.25; O 1.38 2.51 0.99; O -1.70 -1.45 -2.14; In -0.48 3.12 0.29; O -1.95 2.26 1.41; O -3.40 -0.07 -0.18; In -2.73 0.48 -2.05", "imaginary_wavenumber_cm⁻¹": 67}, "end": {"metals_about_the_emptied_site": "Zn4"}, "end_over_the_start_eV": {"r²SCAN": -0.21, "HSE06": -0.05, "DD-PBE0": -0.06, "HISS": 0.0, "HSE06, relaxed": -0.07}, "barrier_eV": {"r²SCAN": 0.42, "HSE06": 0.57, "DD-PBE0": 0.57, "HISS": 0.72, "HSE06, relaxed": 0.57}, "barrier's_range_across_methods": {"eV": 0.31, "percent_of_their_mean": 54}, "zero-point_change_eV": -0.06, "other_saddles_that_slow_it": [{"over_r²SCAN's_highest_eV": {"r²SCAN": -0.02, "HSE06": -0.04, "DD-PBE0": -0.05, "HISS": -0.11}, "imaginary_wavenumber_cm⁻¹": 71, "zero-point_change_eV": -0.05, "prefactor_THz": {"100 °C": 63.0, "250 °C": 54.0, "400 °C": 51.0}}], "rates": {"100 °C": {"prefactor_THz": 55.0, "log10_of_the_rate_per_second": {"r²SCAN": 8.0, "HSE06": 6.0, "DD-PBE0": 6.0, "HISS": 3.9, "HSE06, relaxed": 6.0}, "range_in_decades": 4.0}, "250 °C": {"prefactor_THz": 43.0, "log10_of_the_rate_per_second": {"r²SCAN": 9.4, "HSE06": 8.1, "DD-PBE0": 8.1, "HISS": 6.6, "HSE06, relaxed": 8.0}, "range_in_decades": 2.8}, "400 °C": {"prefactor_THz": 38.0, "log10_of_the_rate_per_second": {"r²SCAN": 10.3, "HSE06": 9.2, "DD-PBE0": 9.2, "HISS": 8.1, "HSE06, relaxed": 9.2}, "range_in_decades": 2.2}}, "notes": ["Its rates count the other saddle given too, while the barrier and the prefactor beside them are those of r²SCAN's highest alone. A height over it is from single points at both saddles, as the search left them, with spin tested only at a narrow gap. Relaxed HSE06 takes HSE06's."]}, {"hop": "the vacancy moves", "saddles_on_the_way": 1, "film's_change": {"furthest_move": "O by 2.56 Å", "move_over_0.5_Å": "6 O, 3 Zn and 1 In", "bonds_broken": "2 In–O and 6 Zn–O", "bonds_made": "2 In–O and 3 Zn–O"}, "saddle": {"its_unstable_mode_moves_most": "O", "moving_O's_metals": "In at 1.97 Å (4 O), In at 2.05 Å (6 O)", "atoms_within_3.5_Å_of_the_moving_O_xyz": "O 0.00 0.00 0.00; In 1.45 1.28 -0.38; In -0.02 -1.94 0.65; O -1.63 -2.06 -0.71; In -0.92 -1.25 -2.45; Zn 0.09 0.20 3.01; O -2.09 0.43 -2.35; O 0.46 -1.73 2.67; O -2.10 -1.67 1.85; O 3.26 0.57 0.35; O 2.23 -2.52 -0.48; O 0.98 3.28 -0.70", "imaginary_wavenumber_cm⁻¹": 143}, "end": {"metals_about_the_emptied_site": "In2Zn2"}, "end_over_the_start_eV": {"r²SCAN": -0.37, "HSE06": -0.33, "DD-PBE0": -0.34, "HISS": -0.39, "HSE06, relaxed": -0.35}, "barrier_eV": {"r²SCAN": 0.58, "HSE06": 0.59, "DD-PBE0": 0.59, "HISS": 0.58, "HSE06, relaxed": 0.59}, "barrier's_range_across_methods": {"eV": 0.01, "percent_of_their_mean": 3}, "zero-point_change_eV": 0.01, "rates": {"100 °C": {"prefactor_THz": 11.0, "log10_of_the_rate_per_second": {"r²SCAN": 5.2, "HSE06": 5.0, "DD-PBE0": 5.1, "HISS": 5.2, "HSE06, relaxed": 5.1}, "range_in_decades": 0.2}, "250 °C": {"prefactor_THz": 12.0, "log10_of_the_rate_per_second": {"r²SCAN": 7.5, "HSE06": 7.4, "DD-PBE0": 7.4, "HISS": 7.5, "HSE06, relaxed": 7.4}, "range_in_decades": 0.1}, "400 °C": {"prefactor_THz": 12.0, "log10_of_the_rate_per_second": {"r²SCAN": 8.8, "HSE06": 8.7, "DD-PBE0": 8.7, "HISS": 8.7, "HSE06, relaxed": 8.7}, "range_in_decades": 0.1}}}]}, {"charge": "0", "start": {"vacant_O_site_in_the_perfect_film": {"its_metals_(and_how_many_O_each_has)": "Zn at 1.90 Å (4 O), Zn at 1.98 Å (4 O), In at 2.13 Å (5 O), In at 2.57 Å (6 O)", "Bader_charge_e": -1.28, "electron's_potential_energy_over_the_mean_at_O_eV": -0.18}, "trapped_electrons": {"of_the_highest_filled_level": "Zn with 3 O has 14% (and gains 0.44 e), In with 4 O has 11% (and gains 0.46 e), Zn with 3 O has 10% (and gains 0.30 e)", "closest_of_those_metals": "Zn–Zn at 2.79 Å, against 3.22 in the perfect film"}}, "search": "14 relaxations at neighbouring places, 12 NEBs and 13 saddles", "ionising": "It can give electrons to the conduction band. In r²SCAN the lowest such way found has its top 0.66 eV over the start. That is only an upper bound, and has no rate, since the band lies well over its true edge at this k-point.", "hops": [{"hop": "the vacancy moves", "saddles_on_the_way": 2, "at_the_highest": "a rearrangement on the way", "film's_change": {"furthest_move": "O by 3.04 Å", "move_over_0.5_Å": "2 O", "bonds_broken": "4 Zn–O", "bonds_made": "1 In–O and 2 Zn–O"}, "saddle": {"its_unstable_mode_moves_most": "O", "moving_O's_metals": "Zn at 1.95 Å (4 O), In at 2.06 Å (5 O), Zn at 2.16 Å (5 O), Zn at 2.44 Å (4 O)", "atoms_within_3.5_Å_of_the_moving_O_xyz": "O 0.00 0.00 0.00; Zn -1.16 -0.94 -1.25; In 1.31 1.54 -0.40; Zn 1.36 -0.63 1.56; Zn -2.23 0.69 0.71; O 1.36 1.41 1.90; Zn 2.06 -1.23 -1.53; O 0.26 -1.44 -2.51; O -2.72 -1.11 -0.21; O 2.82 -1.13 0.31; O 0.49 -2.26 2.15; O -1.94 0.28 2.56; O 0.96 1.80 -2.53; Zn -1.21 -1.58 2.60; Zn -0.23 0.56 -3.32; O -2.03 0.25 -2.70", "imaginary_wavenumber_cm⁻¹": 90}, "end": {"trapped_electrons": {"of_the_highest_filled_level": "In with 4 O has 20% (and gains 0.69 e), Zn with 4 O has 8% (and gains 0.14 e)", "closest_of_those_metals": "In–Zn at 2.76 Å, against 3.12 in the perfect film"}, "metals_about_the_emptied_site": "InZn3"}, "end_over_the_start_eV": {"r²SCAN": -0.64, "HSE06": -0.59, "DD-PBE0": -0.56, "HISS": -0.51, "HSE06, relaxed": -0.63}, "barrier_eV": {"r²SCAN": 0.36, "HSE06": 0.37, "DD-PBE0": 0.38, "HISS": 0.41, "HSE06, relaxed": 0.38}, "barrier's_range_across_methods": {"eV": 0.05, "percent_of_their_mean": 12}, "zero-point_change_eV": -0.01, "other_saddles_that_slow_it": [{"over_r²SCAN's_highest_eV": {"r²SCAN": 0.0, "HSE06": 0.11, "DD-PBE0": 0.14, "HISS": 0.24}, "imaginary_wavenumber_cm⁻¹": 75, "zero-point_change_eV": -0.02, "prefactor_THz": {"100 °C": 6.3, "250 °C": 6.0, "400 °C": 6.0}}], "rates": {"100 °C": {"prefactor_THz": 34.0, "log10_of_the_rate_per_second": {"DD-PBE0": 5.8, "HISS": 4.0}, "range_in_decades": 1.8}, "250 °C": {"prefactor_THz": 34.0, "log10_of_the_rate_per_second": {"DD-PBE0": 7.8, "HISS": 6.5}, "range_in_decades": 1.2}, "400 °C": {"prefactor_THz": 34.0, "log10_of_the_rate_per_second": {"DD-PBE0": 8.9, "HISS": 7.9}, "range_in_decades": 1.0}}, "notes": ["At the end, in r²SCAN, the highest filled level lies over the conduction edge or within 0.3 eV of it, so in a larger cell the band may take its electrons.", "Its rates count the other saddle given too, while the barrier and the prefactor beside them are those of r²SCAN's highest alone. A height over it is from single points at both saddles, as the search left them, with spin tested only at a narrow gap.", "It has no rate in r²SCAN, HSE06 and relaxed HSE06, where at another of its saddles the highest filled level lies over the conduction edge or within 0.3 eV of it."]}]}], "note_on_the_runs": "A run of rough relaxations has up to four, with the time of all and the steps of the longest.", "run_times": ["rough r²SCAN relaxations of a search, in our DFT code, 11 runs (152 atoms): 86 to 475 s each on 8 vCPUs (AMD EPYC, Intel Xeon).", "rough r²SCAN bands, with their saddles and descents, in our DFT code, 58 runs (152 atoms): 105 to 1,345 s each on 8 vCPUs (AMD EPYC).", "r²SCAN saddle search and single point, in our DFT code, 5 runs (152 atoms): 161 to 313 s each on 8 vCPUs (AMD EPYC).", "single points in HSE06, DD-PBE0, HISS, with the search for lower states, in our DFT code, 8 runs (152 atoms): 32 to 51 s each on one H200.", "HSE06 saddle search and single point, in our DFT code, 4 runs (152 atoms): 23 to 26 s each on one H200.", "r²SCAN relaxation and single point, in our DFT code, 4 runs (152 atoms): 119 to 201 s each on 8 vCPUs (AMD EPYC).", "HSE06 relaxation and single point, in our DFT code, 4 runs (152 atoms): 17 to 32 s each on one H200.", "the whole cell's rough r²SCAN force constants, by finite differences, in our DFT code, 6 runs (152 atoms): 126 to 213 s each on one H200.", "the whole cell's rough r²SCAN force constants, by finite differences, in our DFT code, 3 runs (152 atoms): 154 to 159 s each on one H100.", "single points in r²SCAN, HSE06, DD-PBE0, HISS, with the search for lower states, in our DFT code, 7 runs (152 atoms): 42 to 96 s each on one H100."]}